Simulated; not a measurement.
{"series": "Paramagnetic pairs with a vacancy of N in wurtzite AlN, at the charge 0", "what_changes": "its partner (a small v is a vacancy)", "about": "These values are gathered from the members' own records, and the series may have further members that aren't given here. A pair of members is compared in the methods that have both. The methods disagree on it if two put it in opposite orders, each by more than any stated margin, and it's otherwise too close to tell if one is within that margin. Signs are counted likewise. A percentage is null where the mean size is within the margin. Agreement between methods doesn't show that they're right.", "quantities": [{"quantity": "the principal hyperfine coupling of ²⁷Al, for the shell and along the axis where it's largest in HSE06, in MHz", "methods_and_checks": ["These are calculated by DFT in VASP, in HSE06, a dielectric-dependent PBE0, r²SCAN and PBEsol, all at HSE06's static structure, with no spin–orbit coupling. Even in the hybrids, a small isotropic part can be off by tens of per cent or more for that reason, as each record's tests on radicals show. Each cell has one k-point. For the same spin density a coupling goes as 1/S. Against measured couplings, HSE06's median error in size was 7% for nuclei other than transition-metal guests' own, which passed our check, and 39% for those, which missed it: d³ and d⁵ ions were too small, and the d⁷ and d⁸ ions of Co, Ni and Cu too large."], "members": [{"member": "B_Al, S = 1/2", "note": "In PBEsol this coupling differs between the one k-point and a mesh by 25% of the larger.", "HSE06": 44.1, "DD-PBE0": 44.7, "r²SCAN": 48.3, "PBEsol": 56.6}, {"member": "Ga_Al, S = 1/2", "HSE06": 157.0, "DD-PBE0": 157.0, "r²SCAN": 166.0, "PBEsol": 155.0}, {"member": "Hf_Al, S = 1", "HSE06": 116.0, "DD-PBE0": 117.0, "r²SCAN": 117.0, "PBEsol": 116.0}, {"member": "Li_Al, S = 1/2", "HSE06": 120.0, "DD-PBE0": 119.0, "r²SCAN": 135.0, "PBEsol": 129.0}, {"member": "Sc_Al, S = 1/2", "HSE06": 225.0, "DD-PBE0": 225.0, "r²SCAN": 241.0, "PBEsol": 215.0}, {"member": "Y_Al, S = 1/2", "HSE06": 321.0, "DD-PBE0": 319.0, "r²SCAN": 343.0, "PBEsol": 282.0}, {"member": "Zr_Al, S = 1", "note": "a small coupling of Zr is rough; the PAW file's error in its metal's a is large", "HSE06": 97.1, "DD-PBE0": 97.5, "r²SCAN": 98.6, "PBEsol": 98.2}], "agreement": {"margin": 1.0, "all methods": {"on_each_member's_sign": {"agree": 7, "disagree": 0}, "on_each_pair's_order": {"agree": 21, "disagree": 0}}, "DD-PBE0 against HSE06": {"on_each_member's_sign": {"agree": 7, "disagree": 0}, "on_each_pair's_order": {"agree": 21, "disagree": 0}, "mean_difference": -0.143, "mean_absolute_difference_as_percent_of_the_mean_size": 0.5, "mean_absolute_difference_in_changes_between_members_as_percent_of_their_mean_size": 1.1}, "r²SCAN against HSE06": {"on_each_member's_sign": {"agree": 7, "disagree": 0}, "on_each_pair's_order": {"agree": 21, "disagree": 0}, "mean_difference": 9.81, "mean_absolute_difference_as_percent_of_the_mean_size": 6.4, "mean_absolute_difference_in_changes_between_members_as_percent_of_their_mean_size": 9.1}, "PBEsol against HSE06": {"on_each_member's_sign": {"agree": 7, "disagree": 0}, "on_each_pair's_order": {"agree": 21, "disagree": 0}, "mean_difference": -4.06, "mean_absolute_difference_as_percent_of_the_mean_size": 6.8, "mean_absolute_difference_in_changes_between_members_as_percent_of_their_mean_size": 17.3}}}, {"quantity": "the principal hyperfine coupling of ¹⁴N, for the shell and along the axis where it's largest in HSE06, in MHz", "methods_and_checks": ["These are calculated by DFT in VASP, in HSE06, a dielectric-dependent PBE0, r²SCAN and PBEsol, all at HSE06's static structure, with no spin–orbit coupling. Even in the hybrids, a small isotropic part can be off by tens of per cent or more for that reason, as each record's tests on radicals show. Each cell has one k-point. For the same spin density a coupling goes as 1/S. Against measured couplings, HSE06's median error in size was 7% for nuclei other than transition-metal guests' own, which passed our check, and 39% for those, which missed it: d³ and d⁵ ions were too small, and the d⁷ and d⁸ ions of Co, Ni and Cu too large."], "members": [{"member": "B_Al, S = 1/2", "HSE06": 17.7, "DD-PBE0": 17.7, "r²SCAN": 20.6, "PBEsol": 16.4}, {"member": "Ga_Al, S = 1/2", "HSE06": 31.6, "DD-PBE0": 31.6, "r²SCAN": 33.7, "PBEsol": 30.5}, {"member": "Hf_Al, S = 1", "HSE06": 13.0, "DD-PBE0": 13.0, "r²SCAN": 14.5, "PBEsol": 11.5}, {"member": "Li_Al, S = 1/2", "note": "In PBEsol this coupling differs between the one k-point and a mesh by 10% of the larger.", "HSE06": 9.51, "DD-PBE0": 9.47, "r²SCAN": 10.6, "PBEsol": 8.58}, {"member": "Sc_Al, S = 1/2", "HSE06": 24.6, "DD-PBE0": 24.5, "r²SCAN": 27.0, "PBEsol": 23.3}, {"member": "Y_Al, S = 1/2", "HSE06": 26.7, "DD-PBE0": 26.7, "r²SCAN": 28.8, "PBEsol": 23.4}, {"member": "Zr_Al, S = 1", "note": "a small coupling of Zr is rough; the PAW file's error in its metal's a is large", "HSE06": 11.8, "DD-PBE0": 11.8, "r²SCAN": 12.9, "PBEsol": 10.9}], "agreement": {"margin": 1.0, "all methods": {"on_each_member's_sign": {"agree": 7, "disagree": 0}, "on_each_pair's_order": {"agree": 19, "disagree": 0, "too_close_to_tell": 2}}, "DD-PBE0 against HSE06": {"on_each_member's_sign": {"agree": 7, "disagree": 0}, "on_each_pair's_order": {"agree": 21, "disagree": 0}, "mean_difference": -0.02, "mean_absolute_difference_as_percent_of_the_mean_size": 0.1, "mean_absolute_difference_in_changes_between_members_as_percent_of_their_mean_size": 0.4}, "r²SCAN against HSE06": {"on_each_member's_sign": {"agree": 7, "disagree": 0}, "on_each_pair's_order": {"agree": 21, "disagree": 0}, "mean_difference": 1.88, "mean_absolute_difference_as_percent_of_the_mean_size": 9.8, "mean_absolute_difference_in_changes_between_members_as_percent_of_their_mean_size": 8.0}, "PBEsol against HSE06": {"on_each_member's_sign": {"agree": 7, "disagree": 0}, "on_each_pair's_order": {"agree": 19, "disagree": 0, "too_close_to_tell": 2}, "mean_difference": -1.48, "mean_absolute_difference_as_percent_of_the_mean_size": 7.7, "mean_absolute_difference_in_changes_between_members_as_percent_of_their_mean_size": 7.9}}}]}